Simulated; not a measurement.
{"series": "Solutes and the host's own atoms diffusing along the Σ7 (0001) twist boundary of Ru (hcp)", "what_changes": "the moving element", "about": "These values are gathered from the members' own records, and the series may have further members that aren't given here. A pair of members is compared in the methods that have both. The methods disagree on it if two put it in opposite orders, each by more than any stated margin, and it's otherwise too close to tell if one is within that margin. Signs are counted likewise. A percentage is null where the mean size is within the margin. Agreement between methods doesn't show that they're right.", "quantities": [{"quantity": "activation energy in the easiest direction, in eV", "methods_and_checks": [{"for": ["H", "B", "C", "N", "O", "F", "Mg", "Al", "Si", "P", "S", "Ti", "Ni", "Cu", "Zn", "Mo", "Ru's own atoms", "Sn", "Ta", "W"], "about": "r²SCAN forms and saddles in the DFT code, from a learned potential's search, with the other methods as single points on those structures, scaled to their own lattices. They're at 0 K, with one defect in a small periodic cell. Each activation energy counts from the lowest state in its own cell, so a boundary that binds the mover can have a higher one than the crystal and still carry more. H, B, C, N and O were made to travel only as interstitials. This sort missed its lab check, of activation energies in metals. Differences between guests in one metal were off by 0.41 eV, or 148% of their measured size. Differences between metals' self-diffusion were off by 0.50 eV, or 54% of their measured size. Most guests' measurements are of the triple product, which includes segregation, and were compared with the route's top over the guest in the perfect crystal. The median of three of our higher-energy boundaries stood for a polycrystal. Each was taken in its easiest direction, though a real polycrystal needs the harder ones too."}, {"for": ["Mn", "Co"], "about": "r²SCAN forms and saddles in the DFT code, from a learned potential's search, with the other methods as single points on those structures, scaled to their own lattices. They're at 0 K, with one defect in a small periodic cell. Each activation energy counts from the lowest state in its own cell, so a boundary that binds the mover can have a higher one than the crystal and still carry more. H, B, C, N and O were made to travel only as interstitials. This sort missed its lab check, of activation energies in metals. Differences between guests in one metal were off by 0.41 eV, or 148% of their measured size. Differences between metals' self-diffusion were off by 0.50 eV, or 54% of their measured size. Most guests' measurements are of the triple product, which includes segregation, and were compared with the route's top over the guest in the perfect crystal. The median of three of our higher-energy boundaries stood for a polycrystal. Each was taken in its easiest direction, though a real polycrystal needs the harder ones too."}], "members": [{"member": "H", "r²SCAN": 0.6, "PBEsol": 0.69}, {"member": "B", "r²SCAN": 2.18, "PBEsol": 2.26, "RPBE": 2.03}, {"member": "C", "r²SCAN": 1.89, "PBEsol": 2.04, "RPBE": 1.77}, {"member": "N", "r²SCAN": 1.66, "PBEsol": 1.76, "RPBE": 1.49}, {"member": "O", "r²SCAN": 1.33, "PBEsol": 1.39, "RPBE": 1.19}, {"member": "F", "r²SCAN": 2.25, "PBEsol": 2.26, "RPBE": 2.23}, {"member": "Mg", "r²SCAN": 3.45, "PBEsol": 3.74, "RPBE": 3.25}, {"member": "Al", "r²SCAN": 3.36, "PBEsol": 3.63, "RPBE": 3.15}, {"member": "Si", "r²SCAN": 3.29, "PBEsol": 3.54, "RPBE": 3.08}, {"member": "P", "r²SCAN": 3.09, "PBEsol": 3.39, "RPBE": 2.85}, {"member": "S", "r²SCAN": 2.74, "PBEsol": 2.93, "RPBE": 2.52}, {"member": "Ti", "r²SCAN": 3.36, "PBEsol": 3.61, "RPBE": 3.15}, {"member": "Mn", "r²SCAN": 3.37, "PBEsol": 3.77, "RPBE": 3.22}, {"member": "Co", "r²SCAN": 3.45, "PBEsol": 3.76, "RPBE": 3.25}, {"member": "Ni", "r²SCAN": 3.46, "PBEsol": 3.73, "RPBE": 3.24}, {"member": "Cu", "r²SCAN": 3.4, "PBEsol": 3.69, "RPBE": 3.2}, {"member": "Zn", "r²SCAN": 3.36, "PBEsol": 3.63, "RPBE": 3.15}, {"member": "Mo", "r²SCAN": 3.49, "PBEsol": 3.71, "RPBE": 3.28}, {"member": "Ru's own atoms", "r²SCAN": 3.46, "PBEsol": 3.74, "RPBE": 3.25}, {"member": "Sn", "r²SCAN": 3.37, "PBEsol": 3.57, "RPBE": 3.14}, {"member": "Ta", "r²SCAN": 3.4, "PBEsol": 3.64, "RPBE": 3.19}, {"member": "W", "r²SCAN": 3.47, "PBEsol": 3.73, "RPBE": 3.27}]}, {"quantity": "segregation energy of the lowest state, in eV (negative where it's bound)", "methods_and_checks": [{"for": ["H", "B", "C", "N", "O", "F", "Mg", "Al", "Si", "P", "S", "Ti", "Ni", "Cu", "Zn", "Mo", "Sn", "Ta", "W"], "about": "r²SCAN forms and saddles in the DFT code, from a learned potential's search, with the other methods as single points on those structures, scaled to their own lattices. They're at 0 K, with one defect in a small periodic cell. Each activation energy counts from the lowest state in its own cell, so a boundary that binds the mover can have a higher one than the crystal and still carry more. H, B, C, N and O were made to travel only as interstitials. This sort missed its lab check, of activation energies in metals. Differences between guests in one metal were off by 0.41 eV, or 148% of their measured size. Differences between metals' self-diffusion were off by 0.50 eV, or 54% of their measured size. Most guests' measurements are of the triple product, which includes segregation, and were compared with the route's top over the guest in the perfect crystal. The median of three of our higher-energy boundaries stood for a polycrystal. Each was taken in its easiest direction, though a real polycrystal needs the harder ones too."}, {"for": ["Mn", "Co"], "about": "r²SCAN forms and saddles in the DFT code, from a learned potential's search, with the other methods as single points on those structures, scaled to their own lattices. They're at 0 K, with one defect in a small periodic cell. Each activation energy counts from the lowest state in its own cell, so a boundary that binds the mover can have a higher one than the crystal and still carry more. H, B, C, N and O were made to travel only as interstitials. This sort missed its lab check, of activation energies in metals. Differences between guests in one metal were off by 0.41 eV, or 148% of their measured size. Differences between metals' self-diffusion were off by 0.50 eV, or 54% of their measured size. Most guests' measurements are of the triple product, which includes segregation, and were compared with the route's top over the guest in the perfect crystal. The median of three of our higher-energy boundaries stood for a polycrystal. Each was taken in its easiest direction, though a real polycrystal needs the harder ones too."}], "members": [{"member": "H", "r²SCAN": -0.21, "PBEsol": -0.23, "RPBE": -0.19}, {"member": "B", "r²SCAN": -1.33, "PBEsol": -1.35, "RPBE": -1.22}, {"member": "C", "r²SCAN": -1.35, "PBEsol": -1.35, "RPBE": -1.21}, {"member": "N", "r²SCAN": -1.5, "PBEsol": -1.51, "RPBE": -1.37}, {"member": "O", "r²SCAN": -1.23, "PBEsol": -1.31, "RPBE": -1.14}, {"member": "F", "r²SCAN": -1.6, "PBEsol": -1.56, "RPBE": -1.5}, {"member": "Mg"}, {"member": "Al"}, {"member": "Si", "PBEsol": -0.64, "RPBE": -0.59}, {"member": "P", "r²SCAN": -1.13, "PBEsol": -1.08, "RPBE": -1.07}, {"member": "S", "r²SCAN": -1.48, "PBEsol": -1.46, "RPBE": -1.35}, {"member": "Ti", "r²SCAN": -0.37, "PBEsol": -0.37, "RPBE": -0.34}, {"member": "Mn", "r²SCAN": -0.33, "PBEsol": -0.12, "RPBE": -0.21}, {"member": "Co", "r²SCAN": -0.33, "PBEsol": -0.19, "RPBE": -0.21}, {"member": "Ni", "r²SCAN": -0.37, "PBEsol": -0.38, "RPBE": -0.35}, {"member": "Cu"}, {"member": "Zn"}, {"member": "Mo", "r²SCAN": -0.13, "PBEsol": -0.13, "RPBE": -0.11}, {"member": "Sn", "PBEsol": -0.77, "RPBE": -0.72}, {"member": "Ta", "r²SCAN": -0.34, "PBEsol": -0.35, "RPBE": -0.31}, {"member": "W", "r²SCAN": -0.13, "PBEsol": -0.14, "RPBE": -0.11}]}, {"quantity": "activation energy in the easiest direction less the perfect crystal's, in eV", "methods_and_checks": [{"for": ["H", "B", "C", "N", "O", "F", "Mg", "Al", "Si", "P", "S", "Ti", "Ni", "Cu", "Zn", "Mo", "Ru's own atoms", "Sn", "Ta", "W"], "about": "r²SCAN forms and saddles in the DFT code, from a learned potential's search, with the other methods as single points on those structures, scaled to their own lattices. They're at 0 K, with one defect in a small periodic cell. Each activation energy counts from the lowest state in its own cell, so a boundary that binds the mover can have a higher one than the crystal and still carry more. H, B, C, N and O were made to travel only as interstitials. This sort missed its lab check, of activation energies in metals. Differences between guests in one metal were off by 0.41 eV, or 148% of their measured size. Differences between metals' self-diffusion were off by 0.50 eV, or 54% of their measured size. Most guests' measurements are of the triple product, which includes segregation, and were compared with the route's top over the guest in the perfect crystal. The median of three of our higher-energy boundaries stood for a polycrystal. Each was taken in its easiest direction, though a real polycrystal needs the harder ones too."}, {"for": ["Mn", "Co"], "about": "r²SCAN forms and saddles in the DFT code, from a learned potential's search, with the other methods as single points on those structures, scaled to their own lattices. They're at 0 K, with one defect in a small periodic cell. Each activation energy counts from the lowest state in its own cell, so a boundary that binds the mover can have a higher one than the crystal and still carry more. H, B, C, N and O were made to travel only as interstitials. This sort missed its lab check, of activation energies in metals. Differences between guests in one metal were off by 0.41 eV, or 148% of their measured size. Differences between metals' self-diffusion were off by 0.50 eV, or 54% of their measured size. Most guests' measurements are of the triple product, which includes segregation, and were compared with the route's top over the guest in the perfect crystal. The median of three of our higher-energy boundaries stood for a polycrystal. Each was taken in its easiest direction, though a real polycrystal needs the harder ones too."}], "members": [{"member": "H", "r²SCAN": 0.09, "PBEsol": 0.1, "RPBE": 0.07}, {"member": "B", "r²SCAN": 0.43, "PBEsol": 0.45, "RPBE": 0.37}, {"member": "C", "r²SCAN": 0.43, "PBEsol": 0.46, "RPBE": 0.37}, {"member": "N", "r²SCAN": 0.65, "PBEsol": 0.69}, {"member": "O", "r²SCAN": 0.19, "PBEsol": 0.36, "RPBE": 0.21}, {"member": "F", "r²SCAN": 0.32, "PBEsol": 0.34, "RPBE": 0.28}, {"member": "Mg", "r²SCAN": -1.45, "PBEsol": -1.42, "RPBE": -1.29}, {"member": "Al", "r²SCAN": -1.4, "PBEsol": -1.41, "RPBE": -1.29}, {"member": "Si", "r²SCAN": -1.03, "PBEsol": -1.09, "RPBE": -0.93}, {"member": "P", "r²SCAN": -0.53, "PBEsol": -0.57, "RPBE": -0.5}, {"member": "S", "r²SCAN": -0.25, "PBEsol": -0.3, "RPBE": -0.24}, {"member": "Ti", "r²SCAN": -1.7, "PBEsol": -1.71, "RPBE": -1.58}, {"member": "Mn", "r²SCAN": -1.61, "PBEsol": -1.49, "RPBE": -1.42}, {"member": "Co", "r²SCAN": -1.35, "PBEsol": -1.43, "RPBE": -1.33}, {"member": "Ni", "r²SCAN": -1.36, "PBEsol": -1.38, "RPBE": -1.28}, {"member": "Cu", "r²SCAN": -1.34, "PBEsol": -1.33, "RPBE": -1.23}, {"member": "Zn", "r²SCAN": -1.35, "PBEsol": -1.35, "RPBE": -1.25}, {"member": "Mo", "r²SCAN": -1.77, "PBEsol": -1.84, "RPBE": -1.62}, {"member": "Ru's own atoms", "r²SCAN": -1.81, "PBEsol": -1.82, "RPBE": -1.65}, {"member": "Sn", "r²SCAN": -1.41, "PBEsol": -1.48, "RPBE": -1.31}, {"member": "Ta", "r²SCAN": -1.69, "PBEsol": -1.72, "RPBE": -1.55}, {"member": "W", "r²SCAN": -1.79, "PBEsol": -1.83, "RPBE": -1.64}]}, {"quantity": "activation energy of that mover's dilute flux in the easiest direction less the perfect crystal's, in eV (with the segregation energy counted)", "methods_and_checks": [{"for": ["H", "B", "C", "N", "O", "F", "Mg", "Al", "Si", "P", "S", "Ti", "Ni", "Cu", "Zn", "Mo", "Sn", "Ta", "W"], "about": "r²SCAN forms and saddles in the DFT code, from a learned potential's search, with the other methods as single points on those structures, scaled to their own lattices. They're at 0 K, with one defect in a small periodic cell. Each activation energy counts from the lowest state in its own cell, so a boundary that binds the mover can have a higher one than the crystal and still carry more. H, B, C, N and O were made to travel only as interstitials. This sort missed its lab check, of activation energies in metals. Differences between guests in one metal were off by 0.41 eV, or 148% of their measured size. Differences between metals' self-diffusion were off by 0.50 eV, or 54% of their measured size. Most guests' measurements are of the triple product, which includes segregation, and were compared with the route's top over the guest in the perfect crystal. The median of three of our higher-energy boundaries stood for a polycrystal. Each was taken in its easiest direction, though a real polycrystal needs the harder ones too."}, {"for": ["Mn", "Co"], "about": "r²SCAN forms and saddles in the DFT code, from a learned potential's search, with the other methods as single points on those structures, scaled to their own lattices. They're at 0 K, with one defect in a small periodic cell. Each activation energy counts from the lowest state in its own cell, so a boundary that binds the mover can have a higher one than the crystal and still carry more. H, B, C, N and O were made to travel only as interstitials. This sort missed its lab check, of activation energies in metals. Differences between guests in one metal were off by 0.41 eV, or 148% of their measured size. Differences between metals' self-diffusion were off by 0.50 eV, or 54% of their measured size. Most guests' measurements are of the triple product, which includes segregation, and were compared with the route's top over the guest in the perfect crystal. The median of three of our higher-energy boundaries stood for a polycrystal. Each was taken in its easiest direction, though a real polycrystal needs the harder ones too."}], "members": [{"member": "H", "r²SCAN": -0.12, "PBEsol": -0.12, "RPBE": -0.12}, {"member": "B", "r²SCAN": -0.9, "PBEsol": -0.9, "RPBE": -0.85}, {"member": "C", "r²SCAN": -0.92, "PBEsol": -0.89, "RPBE": -0.84}, {"member": "N", "r²SCAN": -0.85, "PBEsol": -0.82}, {"member": "O", "r²SCAN": -1.03, "PBEsol": -0.96, "RPBE": -0.94}, {"member": "F", "r²SCAN": -1.29, "PBEsol": -1.22, "RPBE": -1.22}, {"member": "Mg", "r²SCAN": -2.2, "PBEsol": -2.18, "RPBE": -1.99}, {"member": "Al", "r²SCAN": -1.96, "PBEsol": -1.99, "RPBE": -1.81}, {"member": "Si", "r²SCAN": -1.65, "PBEsol": -1.73, "RPBE": -1.53}, {"member": "P", "r²SCAN": -1.65, "PBEsol": -1.65, "RPBE": -1.57}, {"member": "S", "r²SCAN": -1.73, "PBEsol": -1.77, "RPBE": -1.59}, {"member": "Ti", "r²SCAN": -2.07, "PBEsol": -2.09, "RPBE": -1.92}, {"member": "Mn", "r²SCAN": -1.94, "PBEsol": -1.62, "RPBE": -1.62}, {"member": "Co", "r²SCAN": -1.68, "PBEsol": -1.62, "RPBE": -1.53}, {"member": "Ni", "r²SCAN": -1.73, "PBEsol": -1.76, "RPBE": -1.63}, {"member": "Cu", "r²SCAN": -1.92, "PBEsol": -1.91, "RPBE": -1.78}, {"member": "Zn", "r²SCAN": -2.01, "PBEsol": -2.01, "RPBE": -1.87}, {"member": "Mo", "r²SCAN": -1.9, "PBEsol": -1.98, "RPBE": -1.73}, {"member": "Sn", "r²SCAN": -2.17, "PBEsol": -2.26, "RPBE": -2.02}, {"member": "Ta", "r²SCAN": -2.03, "PBEsol": -2.07, "RPBE": -1.86}, {"member": "W", "r²SCAN": -1.93, "PBEsol": -1.97, "RPBE": -1.75}]}]}